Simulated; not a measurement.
{"material": "Fd-3m HfW₂(110) on R32 Ga₇Te₁₀(01-12)", "family": "metals on semiconductors and insulators", "design": {"substrate": "Ga7Te10", "film": "HfW2", "fit": 1}, "method": "One abrupt interface between two stoichiometric slabs in vacuum, at 0 K, with the film strained to the substrate. Indices are on the axes of each space group's standard setting. Each crystal was relaxed beforehand in r²SCAN+rVV10 in VASP. The learned potential PET-MAD ranked its faces and endings, and with D3 chose the arrangement, and but for magnetic metals and some other magnets set the film's thinning and inner displacements and each slab's far face, which DFT holds as they are. r²SCAN+rVV10 in our DFT code (PAW, 480 eV, dipole correction) relaxed up to 6 Å on each side of the interface, and the same atoms of each slab alone, for up to three pairs of endings. The values are those of the pair with the highest work of separation less the cost of its two cuts, which is the potential's less what the bare slabs gain in DFT. Band edges are those of the unstrained bulk crystals in HSE06, plus any spin–orbit shift from r²SCAN in VASP, lined up by the atoms' potentials in each slab's middle, and followed to the interface along any field there.", "check_against_measurements": {"summary": "The barriers were compared with published measurements on 249 pairs, whatever face was measured and with a pair's two barriers related by its measured gap, and were 0.45 eV off for electrons and 0.53 for holes (root mean square), with the largest misses on wide gaps. Their differences between two substrates under one metal beat predicting none, though for electrons only narrowly without the gaps of over 5 eV, but those between two metals on one substrate didn't: they were 0.44 eV off against 0.38, though 70% of those measured at 0.2 eV or more had the right sign. The works were compared with those of 62 pairs, mostly from liquid drops on ceramics or glass and then raised by 28% (the median by which the solid metals' calculated surface energies exceed their liquids' measured surface tensions), and were 0.76 J/m² too high on average, most of all on nitrides, SiC and diamond, and their differences were worse than predicting none (1.04 against 0.54 J/m²). The dipole is unchecked. Where two metals' barriers were calculated to differ by 0.65 eV or more, the measured difference was typically a third of that, so a ranking of metals is the calculation's, and may not hold in real contacts. The 25 electron barriers that were calculated at 0.6 eV or less, with 1.5 eV or more for holes, were 0.5 eV too low on average. About a fifth of the library was added after this comparison: most of its magnets, ordered alloys and semimetals, every crystal of over 24 atoms, and those with Pr, Nd or a noble gas. Eleven electron barriers with those metals, seven of them Cr's, were then 0.77 eV off, or 0.43 without Cr on BN, which was 2.2 eV too low. Three more were stopped unfinished.", "properties": {"electron barrier": {"bar": "missed, with an error in a change of substrate of 0.63 eV, against a bar of 0.40 and 1.31 for predicting no change", "least_change_taken_as_resolved": "0.65 eV"}, "hole barrier": {"bar": "missed, with an error in a change of substrate of 0.80 eV, against a bar of 0.40 and 1.71 for predicting no change", "least_change_taken_as_resolved": "0.8 eV"}}, "failed": {"a barrier's change between two metals on one substrate": "an error of 0.44 eV, against a bar of 0.40 and 0.38 for predicting no change", "work of separation": "an error in a change of 1.04 J/m², against a bar of 0.45 and 0.54 for predicting no change"}}, "known_limit": "Against measurements of liquid metals on crystals with a gap, this method's works of separation did worse than predicting no change. They are those of ideal, clean faces, and can be many times the measured ones, above all on diamond, SiC and nitrides.", "warnings": ["Only those faces of Ga₇Te₁₀ that have small cells were tried, so it may have one of lower energy.", "Nothing tests how far the two crystals would react in time, or whether this interface could be grown. Other faces, endings or oxygen contents can give very different values."], "caution": "Some of these results are doubtful; see the notes after them.", "substrate": {"formula": "Ga7Te10", "space_group": "R32", "lattice_lengths_A": [14.383, 14.383, 17.891], "face": "(01-12)", "cells_in_the_ending": 1, "outer_planes_before_relaxing": "Te, Ga₂Te at 0.7 Å, GaTe at 1.1 Å, Te₂ at 1.6 Å (the cut goes through a plane of Te₂, and leaves it partly filled, with Te)", "on_the_relaxed_bare_face": "each element's outermost atom lies at a depth of 0.0 Å for Te and 1.3 Å for Ga", "hse06_gap_eV": 1.49, "r2scan_rvv10_gap_without_spin_orbit_coupling_eV": 1.15, "spin_orbit_coupling_included": true, "bare_ionisation_energy_eV": 5.57, "bare_electron_affinity_eV": 4.08}, "film": {"formula": "HfW2", "space_group": "Fd-3m", "lattice_lengths_A": [7.558, 7.558, 7.558], "face": "(110)", "cells_in_the_ending": 1, "outer_planes_before_relaxing": "W, Hf₂W₂ at 1.3 Å, W₂ at 2.7 Å (the cut goes through a plane of W₂, and leaves it partly filled, with W)", "on_the_relaxed_bare_face": "each element's outermost atom lies at a depth of 0.0 Å for W and 1.2 Å for Hf", "note": "The lattice lengths are the unstrained crystal's, and the bare levels the strained film's.", "bare_work_function_eV": 4.15}, "fit": "4 cells of HfW₂(110) on 1 of Ga₇Te₁₀(01-12), with [1-10] along [01-1-1], in 147.0 Å² and 256 atoms; the film is strained by −4.3% and −4.9% in the plane and +3.4% along its normal", "values": {"electron_barrier_eV": 0.92, "hole_barrier_eV": 0.57, "work_of_separation_J_per_m2": 2.65, "shortest_distance_across_A": 2.52, "interface_dipole_eV": -0.84}, "standard_errors": {"work_of_separation_J_per_m2": 0.06, "electron_barrier_eV": 0.19, "hole_barrier_eV": 0.19, "interface_dipole_eV": 0.34, "shortest_distance_across_A": 0.04}, "definitions": {"electron_barrier_eV": "The substrate's conduction edge less the Fermi level.", "hole_barrier_eV": "The Fermi level less the substrate's valence edge.", "work_of_separation_J_per_m2": "The energy to part the interface into two relaxed slabs, with the film still strained.", "shortest_distance_across_A": "The shortest distance between an atom of the substrate and one of the film.", "interface_dipole_eV": "How far joining raises the film's levels against the substrate's, from where a common vacuum level puts them.", "standard_errors": "Rough allowances for tied endings, a field in a slab, charge in r²SCAN's bands or a semimetal's gap on the k-mesh. They aren't statistical, and leave out the method's own error."}, "search": ["the learned potential PET-MAD, with D3's dispersion, relaxed 32 placings of 3 pairs of endings, and has a work of separation of 2.62 J/m² for this one", "Ga₇Te₁₀ ends, before relaxing and in one cell of its face, in Te, Ga₂Te at 0.7 Å, GaTe at 1.1 Å, Te₂ at 1.6 Å (the cut goes through a plane of Te₂, and leaves it partly filled, with Te)", "HfW₂ ends, before relaxing and in one cell of its face, in W, Hf₂W₂ at 1.3 Å, W₂ at 2.7 Å (the cut goes through a plane of W₂, and leaves it partly filled, with W)"], "other_endings": ["in the same DFT with HfW₂ ending in Hf₂W₂, W₂ at 1.3 Å, Hf₂W₂ at 2.7 Å, which ranks 0.07 J/m² behind: electron barrier 0.55 eV, hole barrier 0.94 eV, dipole −0.16 eV and work of separation 2.54 J/m², with a bare work function of 4.47 eV for HfW₂ and W–Ga nearest across (its joined cell's furthest atom, of Ga, moved 2.08 Å; less sure, for a field in a slab, states deep in a bare slab's gap, a rearranged joined cell and the start of a reaction or of mixing)", "in the same DFT with HfW₂ ending in W₂, Hf₂W₂ at 1.3 Å, W₂ at 2.7 Å, which ranks 0.08 J/m² behind: electron barrier 0.97 eV, hole barrier 0.52 eV, dipole −1.46 eV and work of separation 2.53 J/m², with a bare work function of 3.59 eV for HfW₂ and W–Te nearest across (its joined cell's furthest atom, of Ga, moved 2.46 Å; less sure, for a field in a slab, states deep in a bare slab's gap, a rearranged joined cell and the start of a reaction or of mixing)", "another pair of endings ties with the first, in this ranking or in the potential's alone, so its values could have come first"], "bonding": "shortest distance across 2.52 Å (W–Ga, the film's atom first); contacts within 1.17 times their covalent radii and 0.7 Å of both atoms' shortest: W–Ga 10.2 per nm² at 2.52–2.88 Å, W–Te 10.2 per nm² at 2.65–3.01 Å, Hf–Te 7.5 per nm² at 2.73–3.32 Å, Hf–Ga 4.8 per nm² at 2.76–3.14 Å", "structure": {"cell_A": [[10.224, 0.0, 0.0], [0.0, 14.383, 0.0], [0.0, 0.0, 56.0]], "symbols": "Te Ga Ga Te Ga Te Te Te Te Ga Te Te Te Ga Te Ga Ga Ga Ga Te Ga Te Te Te Ga Te Te Te Te Ga Te Ga Ga Te Te Ga Ga Te Ga Te Te Te Te Ga Te Te Te Ga Te Ga Ga Ga Ga Te Ga Te Te Te Ga Te Te Te Te Ga Te Ga Ga Te Te Ga Ga Te Ga Te Te Te Te Ga Te Te Te Ga Te Ga Ga Ga Ga Te Ga Te Te Te Ga Te Te Te Te Ga Te Ga Ga Te Te Ga Ga Te Ga Te Te Te Te Ga Te Te Te Ga Te Ga Ga Ga Ga Te Ga Te Te Te Ga Te Te Te Te Ga Te Ga Ga Te W Hf Hf W W W W Hf Hf W W W W Hf Hf W W W W Hf Hf W W W W Hf Hf W W W W Hf Hf W W W W Hf Hf W W W W Hf Hf W W W W Hf Hf W W W W Hf Hf W W W W Hf Hf W W W W Hf Hf W W W W Hf Hf W W W W Hf Hf W W W W Hf Hf W W W W Hf Hf W W W W Hf Hf W W W W Hf Hf W W W W Hf Hf W W W W Hf Hf W W W", "substrate_atoms": 136, "positions_from_the_learned_potential_A": [[0.3, 5.99, 6.93], [9.06, 10.29, 8.04], [4.65, 3.67, 7.83], [7.86, 12.61, 7.76], [9.47, 0.11, 8.62], [7.32, 8.45, 8.16], [8.71, 2.45, 8.17], [4.73, 0.68, 8.54], [1.29, 10.12, 8.43], [1.19, 7.51, 8.69], [3.77, 7.21, 9.27], [2.02, 3.57, 9.4], [4.52, 11.44, 9.9], [6.68, 1.88, 9.75], [1.13, 13.74, 10.21], [6.94, 12.2, 10.31], [2.99, 1.35, 10.39], [8.12, 8.37, 10.62], [3.73, 4.99, 10.75], [10.02, 6.6, 10.88], [4.26, 9.13, 11.03], [6.25, 4.32, 10.58], [8.83, 10.8, 11.56], [7.22, 0.08, 11.68], [9.83, 0.29, 12.22], [9.84, 2.92, 12.27], [6.19, 7.91, 12.39], [2.18, 9.57, 12.67], [3.7, 1.23, 12.9], [1.04, 7.19, 13.14], [3.05, 5.44, 13.29], [7.16, 10.14, 13.52], [1.98, 3.02, 13.53], [0.32, 13.11, 14.14], [5.43, 11.93, 14.14], [8.88, 3.02, 14.75], [3.7, 10.14, 14.76], [7.81, 5.44, 14.98], [9.82, 7.19, 15.14], [7.16, 1.23, 15.38], [8.68, 9.57, 15.61], [4.67, 7.91, 15.89], [1.01, 2.89, 16.01], [1.06, 0.24, 16.09], [3.67, 0.0, 16.59], [2.02, 10.77, 16.74], [4.48, 4.23, 17.13], [6.59, 9.16, 17.22], [0.92, 6.57, 17.38], [6.93, 4.98, 17.47], [2.8, 8.41, 17.73], [7.96, 1.22, 17.82], [3.83, 12.18, 18.08], [9.83, 13.76, 18.16], [4.17, 1.97, 18.32], [6.27, 11.42, 18.42], [8.73, 3.58, 18.81], [7.08, 7.19, 18.96], [9.69, 7.43, 19.45], [9.75, 10.08, 19.54], [6.09, 0.72, 19.66], [2.08, 2.37, 19.93], [3.6, 8.42, 20.16], [0.93, 0.0, 20.4], [2.95, 12.63, 20.56], [7.05, 2.95, 20.78], [1.88, 10.21, 20.79], [0.21, 5.92, 21.4], [5.32, 4.74, 21.4], [8.77, 10.21, 22.02], [3.6, 2.95, 22.03], [7.7, 12.63, 22.25], [9.72, 0.0, 22.41], [7.05, 8.42, 22.65], [8.57, 2.37, 22.88], [4.56, 0.72, 23.15], [0.9, 10.08, 23.27], [0.96, 7.43, 23.36], [3.57, 7.19, 23.85], [1.92, 3.58, 24.0], [4.37, 11.42, 24.39], [6.48, 1.97, 24.49], [0.82, 13.76, 24.65], [6.82, 12.18, 24.73], [2.69, 1.22, 24.99], [7.85, 8.41, 25.08], [3.72, 4.98, 25.34], [9.72, 6.57, 25.43], [4.06, 9.16, 25.59], [6.17, 4.23, 25.68], [8.62, 10.77, 26.07], [6.98, 0.0, 26.22], [9.59, 0.24, 26.72], [9.64, 2.89, 26.8], [5.98, 7.91, 26.92], [1.97, 9.57, 27.2], [3.49, 1.23, 27.43], [0.83, 7.19, 27.67], [2.84, 5.44, 27.83], [6.94, 10.14, 28.05], [1.77, 3.02, 28.06], [0.11, 13.11, 28.67], [5.22, 11.93, 28.67], [8.66, 3.02, 29.28], [3.49, 10.14, 29.29], [7.59, 5.44, 29.52], [9.61, 7.19, 29.67], [6.95, 1.23, 29.91], [8.47, 9.57, 30.14], [4.38, 7.98, 30.56], [0.79, 2.98, 30.53], [0.98, 0.36, 30.42], [3.58, 0.24, 30.78], [1.84, 10.8, 31.32], [4.23, 4.2, 31.74], [6.33, 9.3, 31.68], [0.57, 6.7, 32.03], [6.71, 4.88, 32.01], [2.6, 8.32, 32.73], [7.74, 1.03, 32.53], [3.83, 12.33, 32.02], [9.85, 13.75, 32.4], [3.54, 1.9, 32.88], [6.38, 11.93, 32.19], [8.39, 3.64, 33.71], [6.83, 7.31, 33.37], [0.08, 7.71, 34.65], [8.82, 10.95, 34.41], [5.39, 0.46, 34.5], [1.72, 3.66, 34.2], [4.65, 10.12, 34.55], [0.07, 0.7, 34.63], [2.54, 12.99, 34.47], [10.15, 4.82, 35.66], [1.24, 10.42, 34.35], [5.1, 4.61, 35.39], [7.74, 8.63, 49.07], [7.74, 11.17, 47.81], [5.19, 9.37, 47.82], [6.45, 6.68, 47.99], [9.03, 6.68, 47.99], [5.19, 12.12, 46.62], [7.74, 8.49, 46.51], [5.18, 7.57, 45.18], [7.74, 5.8, 45.18], [9.02, 10.31, 45.15], [6.45, 10.31, 45.15], [7.74, 8.48, 43.79], [5.18, 12.09, 43.78], [7.74, 11.18, 42.4], [5.18, 9.4, 42.4], [6.46, 6.69, 42.4], [9.02, 6.69, 42.4], [5.18, 12.1, 41.03], [7.75, 8.48, 41.04], [5.19, 7.57, 39.64], [7.73, 5.8, 39.6], [9.03, 10.32, 39.67], [6.46, 10.3, 39.68], [7.74, 8.51, 38.3], [5.18, 12.13, 38.25], [7.71, 11.21, 37.07], [5.21, 9.32, 37.09], [6.45, 6.71, 36.74], [8.98, 6.76, 36.85], [7.8, 8.63, 35.48], [7.74, 1.44, 49.07], [7.74, 3.98, 47.81], [5.19, 2.18, 47.82], [6.45, 13.87, 47.99], [9.03, 13.87, 47.99], [5.19, 4.93, 46.62], [7.74, 1.3, 46.51], [5.18, 0.38, 45.18], [7.74, 13.0, 45.18], [9.02, 3.12, 45.15], [6.45, 3.12, 45.15], [7.74, 1.29, 43.79], [5.18, 4.9, 43.78], [7.74, 3.99, 42.4], [5.18, 2.21, 42.4], [6.46, 13.89, 42.4], [9.02, 13.89, 42.4], [5.19, 4.9, 41.01], [7.74, 1.3, 41.01], [5.18, 0.39, 39.63], [7.74, 13.01, 39.65], [9.01, 3.09, 39.6], [6.46, 3.1, 39.61], [7.75, 1.3, 38.21], [5.2, 4.92, 38.21], [7.71, 3.96, 36.83], [5.17, 2.15, 36.98], [6.49, 13.86, 36.89], [9.01, 13.84, 36.74], [7.83, 1.39, 35.33], [2.63, 8.63, 49.07], [2.63, 11.17, 47.81], [0.08, 9.37, 47.82], [1.34, 6.68, 47.99], [3.92, 6.68, 47.99], [0.07, 12.12, 46.62], [2.63, 8.49, 46.51], [0.07, 7.57, 45.18], [2.63, 5.8, 45.18], [3.91, 10.31, 45.15], [1.34, 10.31, 45.15], [2.63, 8.48, 43.79], [0.07, 12.09, 43.78], [2.63, 11.18, 42.4], [0.07, 9.4, 42.4], [1.35, 6.69, 42.4], [3.91, 6.69, 42.4], [0.08, 12.1, 41.02], [2.63, 8.49, 41.04], [0.07, 7.59, 39.63], [2.63, 5.81, 39.64], [3.91, 10.3, 39.66], [1.35, 10.31, 39.64], [2.63, 8.51, 38.29], [0.09, 12.14, 38.23], [2.68, 11.19, 36.94], [0.06, 9.44, 36.98], [1.35, 6.73, 36.88], [3.86, 6.72, 36.84], [2.59, 8.54, 35.4], [2.63, 1.44, 49.07], [2.63, 3.98, 47.81], [0.08, 2.18, 47.82], [1.34, 13.87, 47.99], [3.92, 13.87, 47.99], [0.07, 4.93, 46.62], [2.63, 1.3, 46.51], [0.07, 0.38, 45.18], [2.63, 13.0, 45.18], [3.91, 3.12, 45.15], [1.34, 3.12, 45.15], [2.63, 1.29, 43.79], [0.07, 4.9, 43.78], [2.63, 3.99, 42.4], [0.07, 2.21, 42.4], [1.35, 13.89, 42.4], [3.91, 13.89, 42.4], [0.07, 4.89, 41.01], [2.63, 1.29, 41.02], [0.07, 0.39, 39.61], [2.63, 13.01, 39.62], [3.91, 3.1, 39.62], [1.35, 3.1, 39.63], [2.64, 1.3, 38.21], [0.06, 4.91, 38.24], [2.62, 3.99, 36.95], [0.08, 2.16, 36.93], [1.31, 13.87, 36.83], [3.94, 13.84, 36.82], [2.64, 1.33, 35.34]], "relaxed_positions_A": [[0.3, 5.99, 6.93], [9.06, 10.29, 8.04], [4.65, 3.67, 7.83], [7.86, 12.61, 7.76], [9.47, 0.11, 8.62], [7.32, 8.45, 8.16], [8.71, 2.45, 8.17], [4.73, 0.68, 8.54], [1.29, 10.12, 8.43], [1.19, 7.51, 8.69], [3.77, 7.21, 9.27], [2.02, 3.57, 9.4], [4.52, 11.44, 9.9], [6.68, 1.88, 9.75], [1.13, 13.74, 10.21], [6.94, 12.2, 10.31], [2.99, 1.35, 10.39], [8.12, 8.37, 10.62], [3.73, 4.99, 10.75], [10.02, 6.6, 10.88], [4.26, 9.13, 11.03], [6.25, 4.32, 10.58], [8.83, 10.8, 11.56], [7.22, 0.08, 11.68], [9.83, 0.29, 12.22], [9.84, 2.92, 12.27], [6.19, 7.91, 12.39], [2.18, 9.57, 12.67], [3.7, 1.23, 12.9], [1.04, 7.19, 13.14], [3.05, 5.44, 13.29], [7.16, 10.14, 13.52], [1.98, 3.02, 13.53], [0.32, 13.11, 14.14], [5.43, 11.93, 14.14], [8.88, 3.02, 14.75], [3.7, 10.14, 14.76], [7.81, 5.44, 14.98], [9.82, 7.19, 15.14], [7.16, 1.23, 15.38], [8.68, 9.57, 15.61], [4.67, 7.91, 15.89], [1.01, 2.89, 16.01], [1.06, 0.24, 16.09], [3.67, 0.0, 16.59], [2.02, 10.77, 16.74], [4.48, 4.23, 17.13], [6.59, 9.16, 17.22], [0.92, 6.57, 17.38], [6.93, 4.98, 17.47], [2.8, 8.41, 17.73], [7.96, 1.22, 17.82], [3.83, 12.18, 18.08], [9.83, 13.76, 18.16], [4.17, 1.97, 18.32], [6.27, 11.42, 18.42], [8.73, 3.58, 18.81], [7.08, 7.19, 18.96], [9.69, 7.43, 19.45], [9.75, 10.08, 19.54], [6.09, 0.72, 19.66], [2.08, 2.37, 19.93], [3.6, 8.42, 20.16], [0.93, 0.0, 20.4], [2.95, 12.63, 20.56], [7.05, 2.95, 20.78], [1.88, 10.21, 20.79], [0.21, 5.92, 21.4], [5.32, 4.74, 21.4], [8.77, 10.21, 22.02], [3.6, 2.95, 22.03], [7.7, 12.63, 22.25], [9.72, 0.0, 22.41], [7.05, 8.42, 22.65], [8.57, 2.37, 22.88], [4.56, 0.72, 23.15], [0.9, 10.08, 23.27], [0.96, 7.43, 23.36], [3.57, 7.19, 23.85], [1.92, 3.58, 24.0], [4.37, 11.42, 24.39], [6.48, 1.97, 24.49], [0.82, 13.76, 24.65], [6.82, 12.18, 24.73], [2.69, 1.22, 24.99], [7.85, 8.41, 25.08], [3.72, 4.98, 25.34], [9.72, 6.57, 25.43], [4.06, 9.16, 25.59], [6.17, 4.23, 25.68], [8.62, 10.77, 26.07], [6.98, 0.0, 26.22], [9.59, 0.24, 26.72], [9.64, 2.89, 26.8], [5.98, 7.91, 26.92], [1.97, 9.57, 27.2], [3.49, 1.23, 27.43], [0.83, 7.19, 27.67], [2.84, 5.44, 27.83], [6.94, 10.14, 28.05], [1.77, 3.02, 28.06], [0.11, 13.11, 28.67], [5.22, 11.93, 28.67], [8.66, 3.02, 29.28], [3.49, 10.14, 29.29], [7.59, 5.44, 29.52], [9.61, 7.19, 29.67], [6.95, 1.23, 29.91], [8.47, 9.57, 30.14], [4.38, 7.95, 30.5], [0.79, 2.97, 30.53], [1.0, 0.36, 30.41], [3.6, 0.18, 30.78], [1.86, 10.75, 31.33], [4.15, 4.22, 31.74], [6.32, 9.26, 31.61], [0.57, 6.73, 32.07], [6.66, 4.78, 31.98], [2.65, 8.33, 32.74], [7.75, 1.0, 32.53], [3.83, 12.29, 32.08], [9.88, 13.76, 32.4], [3.49, 1.85, 32.84], [6.39, 11.84, 32.11], [8.36, 3.63, 33.66], [6.86, 7.33, 33.33], [0.1, 7.67, 34.62], [8.77, 10.92, 34.46], [5.38, 0.44, 34.5], [1.73, 3.68, 34.23], [4.61, 10.3, 34.61], [0.04, 0.66, 34.64], [2.47, 13.03, 34.5], [10.11, 4.78, 35.63], [1.17, 10.39, 34.43], [5.14, 4.64, 35.41], [7.74, 8.64, 49.14], [7.73, 11.18, 47.89], [5.18, 9.38, 47.9], [6.44, 6.69, 48.06], [9.03, 6.69, 48.06], [5.18, 12.13, 46.69], [7.74, 8.5, 46.58], [5.18, 7.58, 45.25], [7.73, 5.81, 45.25], [9.02, 10.32, 45.22], [6.45, 10.32, 45.23], [7.73, 8.49, 43.86], [5.18, 12.1, 43.85], [7.74, 11.19, 42.47], [5.18, 9.41, 42.47], [6.46, 6.7, 42.47], [9.01, 6.7, 42.47], [5.17, 12.1, 41.09], [7.74, 8.49, 41.09], [5.18, 7.57, 39.67], [7.72, 5.81, 39.65], [9.02, 10.31, 39.7], [6.45, 10.29, 39.71], [7.74, 8.51, 38.3], [5.17, 12.11, 38.28], [7.7, 11.2, 37.1], [5.21, 9.31, 37.08], [6.45, 6.71, 36.78], [9.0, 6.74, 36.83], [7.74, 8.62, 35.48], [7.74, 1.45, 49.14], [7.73, 3.99, 47.89], [5.18, 2.19, 47.9], [6.44, 13.88, 48.06], [9.03, 13.88, 48.06], [5.18, 4.94, 46.69], [7.74, 1.31, 46.58], [5.18, 0.38, 45.25], [7.73, 13.0, 45.25], [9.02, 3.13, 45.22], [6.45, 3.13, 45.23], [7.73, 1.3, 43.86], [5.18, 4.91, 43.85], [7.74, 4.0, 42.47], [5.18, 2.21, 42.47], [6.46, 13.89, 42.47], [9.01, 13.89, 42.47], [5.18, 4.9, 41.07], [7.73, 1.31, 41.05], [5.18, 0.38, 39.66], [7.73, 13.01, 39.69], [9.01, 3.1, 39.64], [6.46, 3.11, 39.64], [7.74, 1.3, 38.22], [5.19, 4.93, 38.26], [7.7, 3.99, 36.88], [5.17, 2.13, 36.98], [6.48, 13.84, 36.89], [9.01, 13.87, 36.8], [7.79, 1.42, 35.37], [2.63, 8.64, 49.14], [2.62, 11.18, 47.89], [0.07, 9.38, 47.9], [1.33, 6.69, 48.06], [3.92, 6.69, 48.06], [0.07, 12.13, 46.69], [2.62, 8.5, 46.58], [0.07, 7.58, 45.25], [2.62, 5.81, 45.25], [3.91, 10.32, 45.22], [1.34, 10.32, 45.23], [2.62, 8.49, 43.86], [0.07, 12.1, 43.85], [2.62, 11.19, 42.47], [0.07, 9.41, 42.47], [1.34, 6.7, 42.47], [3.9, 6.7, 42.47], [0.07, 12.1, 41.09], [2.62, 8.5, 41.08], [0.06, 7.58, 39.66], [2.62, 5.81, 39.67], [3.9, 10.3, 39.69], [1.35, 10.31, 39.67], [2.61, 8.51, 38.28], [0.06, 12.11, 38.27], [2.63, 11.2, 36.99], [0.07, 9.42, 37.0], [1.35, 6.71, 36.85], [3.86, 6.71, 36.8], [2.66, 8.61, 35.42], [2.63, 1.45, 49.14], [2.62, 3.99, 47.89], [0.07, 2.19, 47.9], [1.33, 13.88, 48.06], [3.92, 13.88, 48.06], [0.07, 4.94, 46.69], [2.62, 1.31, 46.58], [0.07, 0.38, 45.25], [2.62, 13.0, 45.25], [3.91, 3.13, 45.22], [1.34, 3.13, 45.23], [2.62, 1.3, 43.86], [0.07, 4.91, 43.85], [2.62, 4.0, 42.47], [0.07, 2.21, 42.47], [1.34, 13.89, 42.47], [3.9, 13.89, 42.47], [0.06, 4.9, 41.07], [2.62, 1.31, 41.06], [0.06, 0.39, 39.65], [2.62, 13.02, 39.66], [3.9, 3.1, 39.65], [1.34, 3.1, 39.66], [2.64, 1.29, 38.23], [0.06, 4.89, 38.25], [2.62, 3.99, 36.98], [0.08, 2.17, 36.94], [1.31, 13.88, 36.89], [3.93, 13.83, 36.81], [2.64, 1.35, 35.33]], "largest_force_eV_per_A": 0.054}, "notes_on_the_results": {"warnings": ["The slab of Ga₇Te₁₀ carries a field, by which its levels are put 0.33 eV lower at the interface than in its middle. The values are less sure for that.", "Alone, the slab of Ga₇Te₁₀ has states deep in its gap, as a face that isn't fully reconstructed does. Its bare levels, the dipole and the work may therefore be far from a real surface's, and so may the line-up where the crystals hardly bond.", "The joined cell has rearranged, moving an atom of Ga in Ga₇Te₁₀ by 3.8 Å, and another search could end elsewhere.", "The crystals have begun to react or mix, and the values include that. These atoms have lost at least half of their shortest bonds to their own crystal, and are bonded to the other: 1 Ga of Ga₇Te₁₀ (from Te to W) and 3 Te of Ga₇Te₁₀ (from Ga to W)."]}, "run_times": ["structure search with the learned potential PET-MAD and D3 (256 atoms): 627 s on 16 vCPUs (Intel Xeon).", "r²SCAN+rVV10 potentials and edges of a bulk crystal in our DFT code (34 atoms): 32 s on 16 vCPUs (Intel Xeon).", "HSE06 band edges of a bulk crystal in our DFT code (34 atoms): 57 s on 60 vCPUs (AMD EPYC).", "r²SCAN+rVV10 relaxation of a slab in our DFT code, 3 runs (256 atoms): 1,893 to 3,399 s each on 60 vCPUs (AMD EPYC, Intel Xeon).", "r²SCAN+rVV10 single point of a slab in our DFT code, 3 runs (256 atoms): 819 to 1,343 s each on 60 vCPUs (AMD EPYC, Intel Xeon).", "r²SCAN+rVV10 relaxation of a slab in our DFT code, 4 runs (120 to 136 atoms): 284 to 634 s each on 16 vCPUs (AMD EPYC, Intel Xeon).", "r²SCAN+rVV10 single point of a slab in our DFT code, 4 runs (120 to 136 atoms): 112 to 311 s each on 16 vCPUs (AMD EPYC, Intel Xeon)."]}